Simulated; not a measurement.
{"film": "amorphous In–Ga oxide (In:Ga = 2:1)", "defect": "an added O₂ molecule", "series": "O₂ molecules in amorphous In–Ga oxide (In:Ga = 2:1), from site to site", "method": "Plane-wave PAW DFT in our DFT code, at the one k-point (¼, ¼, ¼) and at the film's own fixed lattice. r²SCAN found the structures, with the middle of a smooth cutoff at 330 eV in the searches and then at 540 eV. HSE06, DD-PBE0 and HISS are single points at those structures, at 510 eV. DD-PBE0 has 1/ε∞ = 0.259 of exact exchange, by the film's calculated ε∞, and HISS is a double range-separated hybrid. An even number of electrons was relaxed without spin, and then tested for a lower magnetic state in r²SCAN, but not in the hybrids. \"HSE06, relaxed\" is no single point, but has each structure converged again in HSE06. At each charge DFT relaxed starting structures about the site. Where a first round of those gave a form of the wanted sort, with an even number of electrons, a learned potential proposed more. The lowest form of that sort was taken, which needn't be the lowest in the cell. Where hops were searched, it then settled, step by step, into any lower minimum that it reaches with its charge kept, either over less than 0.2 eV or, if that minimum is no hop away, by a way no higher than its lowest hop. The film wasn't annealed about it. The two added O stay bonded: as a molecule at 0, a superoxide at −1 and a peroxide at −2. Unlike other even forms, the molecule was relaxed with spin, as a triplet, and has to keep at least 1.4 of its spin of 2 on its own atoms. Two separate added O may lie lower, and so may the charge −4, as two oxide ions. The first starts lay within about 3.5 Å of the chosen O, and were followed wherever they relaxed to. No dispersion correction was added, which would lower a molecule's energy in the film. Its turning and rattling are treated as harmonic vibrations, which is crude in a wide void. A hop moves the defect by over 1.5 Å, or changes which anions are bonded to each other. It keeps its charge all the way, and in r²SCAN has a barrier back of at least 0.15 eV. Ways on which the charge leaves for a band weren't aimed at, and don't count. A hop may only cross the void that it's in, and leaving that can take several times as much, so the lowest doesn't show how mobile it is. It starts beside its cell's widest void, so the barriers to leaving that are probably higher than those between narrower places. Only the triplet's moves to other voids were aimed at, and at most sites only to those in which the molecule has at least 1.6 of its spin. That shuts out narrow voids, and any where it shares its spin with the film's O. A way counts if it keeps 1.4 at every minimum, though it may have less at a saddle. Splitting, or bonding to the film's O as a singlet, may be easier. A hop's barrier is r²SCAN's highest saddle over the start, with no zero-point energy or correction for images. Where it has several, those within 0.1 eV of that one were tested too, and some lower ones, as where its prefactor is large. Its rate adds the waiting time over any of them that lengthens the wait by a quarter or more in some method. An untested one may still be the slowest. A rate is along that one way, and counts no time in any minimum but the start. A hop's end may fall further. A single hop may be undone, so these aren't the activation energies of diffusion. Climbing-image nudged elastic bands (NEBs) ran towards the likeliest neighbouring minima. A saddle was sought at each hump, and any that converged was relaxed down both sides, until saddles, or NEBs with no hump, joined the two ends, or a few rounds had run. The lowest hops found are given, with each sort of end in turn. Rates are from harmonic transition-state theory with quantum modes and no thermal expansion, times Skodje and Truhlar's tunnelling factor for a parabolic barrier. A prefactor is one saddle's rate divided by exp(−barrier/kT), so it includes the zero-point energy, which the barrier leaves out. Every method's rate has r²SCAN's prefactor, in which any other mode within 15 cm⁻¹ of zero counts as 15. The modes are the whole cell's, at the lower cutoff. Structures and charges are r²SCAN's. A way that was still unjoined after a few rounds of NEBs was dropped, unless those put it under every joined hop, in which case more were run. In, Ga and Zn count as bonded to O, F or N within 2.65, 2.35 and 2.5 Å, and to Cl within 0.35 more. Two anions are bonded within 2.1 Å, or 2.3 with Cl. A metal's count of O leaves out an added O₂. Its bond to O is broken or made if it passes that length by 0.15 Å on both sides.", "film's_making": "The film is modelled by 8 cubic, periodic and stoichiometric cells of 180 atoms, with no surface and no hydrogen of their own. A learned potential cooled each from a melt, at 10 K/ps from 1,900 to 700 K, at no pressure. r²SCAN relaxed the cells to zero pressure, though a cube keeps a shear stress of about 1 GPa, and aged them: it put a vacancy (neutral, and +2) or a proton at each O, or a hydride beside each metal atom, relaxed, undid that and relaxed again, and kept any form that was over 0.04 eV lower with no O–O or metal–metal bond. A wider search can still find lower ones. A sputtered or ALD film isn't made so, and its structure may differ.", "known_errors": "At 14 sites of seven such defects in two compositions, r²SCAN's search was repeated with about twice the starts and paths. Two, of F and Cl in an O's place, found lower starts and hadn't ended. Of the others' 14 lowest barriers, eight stayed within 0.05 eV, and six fell, by 3 to 23%, so a lower hop is often missed. Converged again in cells four times as large, in r²SCAN at the lower cutoff, 13 barriers moved by 0.06 eV (root mean square; 4% of their mean), and one of them by about 20%. Another, which moves 26 atoms, didn't converge there. At the same structures, 94 r²SCAN barriers, none of them O₂'s, differed in VASP by 0.05 eV (root mean square; 4% of their mean), and the oxide ion's by 9%. Against the RPA at the same structures, 131 barriers of F, Cl, N₂ and the oxide ion differed by 8% in r²SCAN, 4% in HSE06, 5% in DD-PBE0 and 14% in HISS (root mean squares, over their mean of 1.3 eV). These defects' prefactors weren't tested, and nor was the harmonic approximation.", "lab_check": "We know of no measured barrier or rate that is surely this defect's, so these values are unchecked.", "cell": {"atoms": "In48 Ga24 O108", "side_Å": 13.25, "film's_density_g/cm³": 6.44}, "site": "cell 1, site 98, an O that was chosen beside its cell's widest void", "charges": [{"charge": "0", "start": {"it_is": "a triplet O₂ molecule", "bonds": ["O–O at 1.226 Å"], "its_anions": [{"atom": "O", "its_metals_(and_how_many_O_each_has)": "Ga at 2.33 Å (4 O)", "Bader_charge_e": -0.12, "spin": 0.84}, {"atom": "O", "its_metals_(and_how_many_O_each_has)": "In at 2.41 Å (5 O)", "Bader_charge_e": -0.11, "spin": 0.82}]}, "other_charges'_lowest_forms,_with_electrons_at_the_conduction_edge": {"−1": {"away_Å": 1.1, "over_this_start,_with_that_move_but_no_barrier_eV": {"r²SCAN": -0.89, "HSE06": -1.25, "DD-PBE0": -1.6, "HISS": -1.8, "HSE06, relaxed": -1.26}}, "−2": {"away_Å": 3.6, "over_this_start,_with_that_move_but_no_barrier_eV": {"r²SCAN": -1.22, "HSE06": -1.51, "DD-PBE0": -2.19, "HISS": -2.27}}}, "search": "12 relaxations at neighbouring places, 7 NEBs and 6 saddles, some of which may be the same", "hops": [{"hop": "O₂ moves to another place", "its_move_Å": 4.09, "saddles_on_the_way": 2, "film's_change": {"furthest_move": "O by 4.34 Å", "move_over_0.5_Å": "4 O and 1 In", "bonds_broken": "1 In–O", "bonds_made": "1 In–O"}, "saddle": {"its_unstable_mode_moves_most": "O", "bonds": ["O–O at 1.237 Å"], "its_anions": [{"atom": "O", "its_metals_(and_how_many_O_each_has)": "none", "Bader_charge_e": -0.06, "spin": 0.91}, {"atom": "O", "its_metals_(and_how_many_O_each_has)": "In at 2.42 Å (5 O)", "Bader_charge_e": -0.2, "spin": 0.73}], "atoms_within_3.5_Å_of_the_moving_O_xyz": "O 0.00 0.00 0.00; O -0.54 0.84 -0.73; O -1.50 0.25 1.72; O 2.16 0.31 -0.75; O -1.76 -1.45 -0.97; Ga 1.17 -0.11 -2.32; In -1.14 2.25 1.16; O 0.92 -2.58 0.62; Ga -2.69 -0.86 0.57; O 0.58 2.87 0.16; In 2.58 -1.28 0.59; In -0.25 -2.85 -1.13; O 1.27 -1.93 -2.22; O -0.46 0.00 -3.21; Ga -2.07 -0.66 -2.61", "imaginary_wavenumber_cm⁻¹": 85}, "end": {"it_is": "a triplet O₂ molecule", "bonds": ["O–O at 1.230 Å"], "its_anions": [{"atom": "O", "its_metals_(and_how_many_O_each_has)": "Ga at 2.32 Å (4 O), In at 2.65 Å (5 O)", "Bader_charge_e": -0.19, "spin": 0.75}, {"atom": "O", "its_metals_(and_how_many_O_each_has)": "In at 2.46 Å (6 O)", "Bader_charge_e": -0.07, "spin": 0.87}]}, "end_over_the_start_eV": {"r²SCAN": 0.49, "HSE06": 0.59, "DD-PBE0": 0.6, "HISS": 0.73, "HSE06, relaxed": 0.57}, "barrier_eV": {"r²SCAN": 1.28, "HSE06": 1.25, "DD-PBE0": 1.25, "HISS": 1.28, "HSE06, relaxed": 1.25}, "barrier's_range_across_methods": {"eV": 0.03, "percent_of_their_mean": 3}, "zero-point_change_eV": 0.01, "rates": {"100 °C": {"prefactor_THz": 6.9, "log10_of_the_rate_per_second": {"r²SCAN": -4.4, "HSE06": -4.0, "DD-PBE0": -4.0, "HISS": -4.5, "HSE06, relaxed": -4.1}, "range_in_decades": 0.5}, "250 °C": {"prefactor_THz": 7.1, "log10_of_the_rate_per_second": {"r²SCAN": 0.6, "HSE06": 0.8, "DD-PBE0": 0.8, "HISS": 0.5, "HSE06, relaxed": 0.8}, "range_in_decades": 0.3}, "400 °C": {"prefactor_THz": 7.2, "log10_of_the_rate_per_second": {"r²SCAN": 3.3, "HSE06": 3.5, "DD-PBE0": 3.5, "HISS": 3.3, "HSE06, relaxed": 3.5}, "range_in_decades": 0.3}}}], "notes": ["In r²SCAN, HSE06, DD-PBE0, HISS and relaxed HSE06, another charge's lowest form lies under the top of every hop that was found, so it may sooner change its charge in a film that has free electrons. Doing so in place may take more."]}], "note_on_the_runs": "A run of rough relaxations has up to four, with the time of all and the steps of the longest.", "run_times": ["rough r²SCAN relaxations of a search, in our DFT code, 3 runs (182 atoms): 1,490 to 1,952 s each on 8 vCPUs (AMD EPYC 9755).", "rough r²SCAN bands, with their saddles and descents, in our DFT code, 6 runs (182 atoms): 1,430 to 6,278 s each on 8 vCPUs (AMD EPYC, AMD EPYC 9755).", "rough r²SCAN bands, with their saddles and descents, in our DFT code (182 atoms): 4,312 s on 16 vCPUs (AMD EPYC).", "r²SCAN saddle search and single point, in our DFT code (182 atoms): 591 s on 16 vCPUs (AMD EPYC).", "single points in HSE06, DD-PBE0, HISS, with the search for lower states, in our DFT code, 2 runs (182 atoms): 214 to 348 s each on one H100.", "HSE06 saddle search and single point, in our DFT code (182 atoms): 105 s on one H100.", "r²SCAN relaxation and single point, in our DFT code (182 atoms): 599 s on 16 vCPUs (AMD EPYC).", "HSE06 relaxation and single point, in our DFT code (182 atoms): 74 s on one H100.", "the whole cell's rough r²SCAN force constants, by finite differences, in our DFT code, 2 runs (182 atoms): 376 to 378 s each on one H100."]}